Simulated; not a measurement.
{"formula": "Ni6SnS2", "space_group": "I4mm", "property": "magnetic ground state among collinear orders", "method": {"name": "r²SCAN", "program": "dft", "known_error": "On metals of V to Ni other than oxides and halides in our tests, it told rightly whether a magnet has a net moment or is an antiferromagnet in 82 of 96, made strong magnets' net moments 14% too large on average, and gave moments to 13 of 22 that have no magnetic order. Its competing phases and elements may have used any of our builds. Put on one zero, their energies agreed within 0.13 meV per atom in nine of ten, but about one magnetic run in fifty ended in another state."}, "notes": ["The moments are spins alone, and a site's is that within a sphere whose radius is about 0.4 of its atom's shortest bond.", "A label such as Ni1 counts that element's sites, in the structure's order.", "The values with spin–orbit coupling rest on a further run, with no atom moved and the spins started along c. All the others leave it out.", "The polarisation is averaged over about 0.1 eV.", "Moments that are too large can reverse the polarisation's sign, as they do in iron.", "In our tests r²SCAN made most magnetic metals' net moments too large, a few by over half. A weak moment can be several times too large, and even a large one may not be real."], "caution": "Some of these results are doubtful; see the notes after them.", "structure": {"cell": {"a": 3.609, "c": 18.043}, "sites": [["Ni", "2a", 0, 0, 0], ["Ni", "2a", 0, 0, 0.2915], ["Ni", "4b", 0, 0.5, 0.1056], ["Ni", "4b", 0, 0.5, 0.3928], ["Sn", "2a", 0, 0, 0.4984], ["S", "2a", 0, 0, 0.1745], ["S", "2a", 0, 0, 0.8182]], "relaxed_in": "r²SCAN", "starting_structure": "a guess, made by putting other elements into another crystal's structure, and relaxing or resizing it with learned potentials"}, "values": {"magnetic_order": "ferrimagnetic", "kind_of_order_is_decided_in_this_method": false, "net_moment_μB_per_formula_unit": 0.3, "magnetisation_T": 0.03, "site_moments_μB": {"Ni1": -0.03, "Ni2": [0.35, -0.3], "Ni3": 0.19, "Ni4": -0.03, "S1": 0.03}, "spin_polarisation_at_fermi_level_percent": 22, "with_spin_orbit": {"sizes_of_spin_moments_μB": {"Ni": {"from": 0.0, "to": 0.38}}, "net_spin_moment_μB_per_formula_unit": 0.38}, "without_it_on_the_same_k_points": {"sizes_of_spin_moments_μB": {"Ni": {"from": 0.0, "to": 0.39}}, "net_spin_moment_μB_per_formula_unit": 0.38}, "list_of_orders": [{"order": "the ground state's order (spins opposed in half of the Ni2–Ni2 pairs at 3.61 Å, all at 5.10 Å and half of the Ni2–Ni3 pairs at 5.95 Å)", "energy_meV_per_magnetic_atom": -0.3}, {"order": "parallel spins", "energy_meV_per_magnetic_atom": 0}, {"order": "spins opposed in none of the Ni2–Ni2 pairs at 3.61 Å, none at 5.10 Å and all of the Ni2–Ni3 pairs at 5.95 Å (0.2 μB on only 2/3 of the Ni)", "energy_meV_per_magnetic_atom": 0.4}]}, "ground_state": {"method": "r²SCAN", "program": "dft", "energy_above_hull_meV_per_atom": 41}, "notes_on_the_results": {"notes": ["By their coarse meshes of k-points, the list's energies can be several meV off.", "The magnetic order is undecided, since the lowest states are too close to rank with confidence. One of them has opposed spins and no net moment, and the values are for another. Spins are parallel out to 2.55 Å, and opposed in half of the Ni2–Ni2 pairs at 3.61 Å and in none of the Ni3–Ni3 pairs at 3.61 Å. The pairs that S bridges at over 140° are Ni–S–Ni at 5.10 Å (159°), all opposed. DFT often gives a metal weak moments that the real one lacks, so this one's may not be real.", "This is the lowest state found from eight collinear starts. The list's distances and energies, per magnetic atom, are from rougher runs with fewer k-points, on the structure relaxed from parallel spins. With the full k-points, and relaxed only where that promised a gain, this state lies 0.8 meV per magnetic atom below parallel spins. Relaxing this order promised next to no gain, so its structure is the one to which the parallel start relaxed. The list leaves out the state without moments, which lies at +2.6. The atoms that count as magnetic here are half of the Ni."]}}